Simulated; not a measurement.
{"series": "Local modes of an atom on a site of As in zinc-blende AlAs", "what_changes": "the atom, with its charge", "about": "These values are gathered from the members' own records, and the series may have further members that aren't given here. A pair of members is compared in the methods that have both. The methods disagree on it if two put it in opposite orders, each by more than any stated margin, and it's otherwise too close to tell if one is within that margin. Signs are counted likewise. A percentage is null where the mean size is within the margin. Agreement between methods doesn't show that they're right.", "quantities": [{"quantity": "the harmonic wavenumber of the highest local vibrational mode of the defect's light atoms and their neighbours, in cm⁻¹", "methods_and_checks": ["Plane-wave PAW DFT in VASP, by finite displacements, in cells of 64 to 224 sites. Each method relaxes the defect itself, on one fixed lattice. A mode counts as local only outside the host's phonon bands, so a defect with none may still vibrate faster than one whose mode lies in a gap between them. Another method's value is for the mode that is highest in r²SCAN, though it may not be that method's own highest. It's r²SCAN's value times their ratio, which may be from a smaller cell or fewer k-points. A small v is a vacancy. For modes of heavier atoms, r²SCAN passed a check against 45 measured lines in semiconductors, with none in an oxide. It found no mode for one. Its harmonic values of the rest were 2.0% off on average and 9% at worst, and its changes between defects in one host were 8% off, with the right sign in 269 of the 270 that were over 3%. HSE06 was about 2% off, and PBEsol and RPBE 3 to 4% too low."], "members": [{"member": "C_As(-1)", "note": "In r²SCAN it lies 52% above the host's phonon bands. The light atom with the largest share is C (83%), which is nearest to Al at 2.03 Å and Al at 2.03 Å.", "r²SCAN": 613.0, "HSE06": 624.0, "PBEsol": 622.0, "RPBE": 626.0}, {"member": "O_As(+1)", "note": "In r²SCAN it lies 14% above the host's phonon bands. The light atom with the largest share is O (71%), which is nearest to Al at 1.94 Å and Al at 1.94 Å. Its form may be metastable in r²SCAN.", "r²SCAN": 458.0, "HSE06": 455.0, "PBEsol": 456.0, "RPBE": 451.0}, {"member": "O_As(-1)", "note": "In r²SCAN it lies 47% above the host's phonon bands. The light atom with the largest share is O (75%), which is nearest to Al at 1.85 Å and Al at 1.85 Å.", "r²SCAN": 593.0, "HSE06": 591.0, "PBEsol": 582.0, "RPBE": 581.0}], "agreement": {"margin": 10.0, "all methods": {"on_each_member's_sign": {"agree": 3, "disagree": 0}, "on_each_pair's_order": {"agree": 3, "disagree": 0}}, "HSE06 against r²SCAN": {"on_each_member's_sign": {"agree": 3, "disagree": 0}, "on_each_pair's_order": {"agree": 3, "disagree": 0}, "mean_difference": 2.0, "mean_absolute_difference_as_percent_of_the_mean_size": 1.0, "mean_absolute_difference_in_changes_between_members_as_percent_of_their_mean_size": 9.0}, "PBEsol against r²SCAN": {"on_each_member's_sign": {"agree": 3, "disagree": 0}, "on_each_pair's_order": {"agree": 3, "disagree": 0}, "mean_difference": -1.33, "mean_absolute_difference_as_percent_of_the_mean_size": 1.3, "mean_absolute_difference_in_changes_between_members_as_percent_of_their_mean_size": 12.9}, "RPBE against r²SCAN": {"on_each_member's_sign": {"agree": 3, "disagree": 0}, "on_each_pair's_order": {"agree": 3, "disagree": 0}, "mean_difference": -2.0, "mean_absolute_difference_as_percent_of_the_mean_size": 1.9, "mean_absolute_difference_in_changes_between_members_as_percent_of_their_mean_size": 16.1}}}]}